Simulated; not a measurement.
{"formula": "CuBeCr4S8", "space_group": "F-43m", "property": "magnetic ground state among collinear orders", "method": {"name": "r²SCAN", "program": "dft", "known_error": "On metals of V to Ni other than oxides and halides in our tests, it told rightly whether a magnet has a net moment or is an antiferromagnet in 82 of 96, made strong magnets' net moments 14% too large on average, and gave moments to 13 of 22 that have no magnetic order. Its competing phases and elements may have used any of our builds. Put on one zero, their energies agreed within 0.13 meV per atom in nine of ten, but about one magnetic run in fifty ended in another state."}, "notes": ["The moments are spins alone, and a site's is that within a sphere whose radius is about 0.4 of its atom's shortest bond.", "A label such as S1 counts that element's sites, in the structure's order.", "The polarisation is averaged over about 0.1 eV.", "Moments that are too large can reverse the polarisation's sign, as they do in iron.", "In our tests r²SCAN made most magnetic metals' net moments too large, a few by over half. A weak moment can be several times too large, and even a large one may not be real.", "Without a U, r²SCAN can turn an insulating sulfide or selenide with moments into a metal, as r²SCAN did GaV₄S₈ in our tests, though most such metals had no gap in HSE06 either."], "caution": "Some of these results are doubtful; see the notes after them.", "values": {"magnetic_order": "ferromagnetic", "kind_of_order_is_decided_in_this_method": false, "net_moment_μB_per_formula_unit": 11.0, "magnetisation_T": 0.55, "site_moments_μB": {"Cu": -0.18, "Be": 0.03, "Cr": 2.69, "S1": -0.08, "S2": -0.12}, "spin_polarisation_at_fermi_level_percent": 96, "list_of_orders": [{"order": "parallel spins", "energy_meV_per_magnetic_atom": 0}, {"order": "spins opposed in none of the Cr–Cr pairs at 3.44 Å, 2/3 at 3.47 Å and 2/3 at 5.99 Å", "energy_meV_per_magnetic_atom": 9.2}, {"order": "spins opposed in 2/3 of the Cr–Cr pairs at 3.44 Å, 2/3 at 3.47 Å and 1/3 at 5.99 Å", "energy_meV_per_magnetic_atom": 30}, {"order": "spins opposed in 2/3 of the Cr–Cr pairs at 3.44 Å, none at 3.47 Å and 2/3 at 5.99 Å", "energy_meV_per_magnetic_atom": 34}]}, "structure": {"cell": {"a": 9.778}, "sites": [["Cu", "4a", 0, 0, 0], ["Be", "4c", 0.25, 0.25, 0.25], ["Cr", "16e", 0.6256, 0.6256, 0.6256], ["S", "16e", 0.378, 0.378, 0.378], ["S", "16e", 0.8677, 0.8677, 0.8677]], "relaxed_in": "r²SCAN", "starting_structure": "a guess, made by putting other elements into another crystal's structure, and relaxing or resizing it with learned potentials"}, "ground_state": {"method": "r²SCAN", "program": "dft", "energy_above_hull_meV_per_atom": 13}, "notes_on_the_results": {"notes": ["By their coarse meshes of k-points, the list's energies can be several meV off.", "The magnetic order is undecided, since the lowest states are too close to rank with confidence. One of them has opposed spins and no net moment, and the values are for another.", "This is the lowest state found from six collinear starts. The list's distances and energies, per Cr, are from rougher runs with fewer k-points, on the structure relaxed from parallel spins. With the two compared states relaxed and with the full k-points, the best other state lies 2.1 meV per Cr higher. The list leaves out further states, from +40 up.", "The ground state's Fermi level lies about 0.1 eV below a gap of about 0.8 eV, with 1 hole between them for every 14 atoms. The minority spin has a gap of 0.94 eV, with the Fermi level within 0.05 eV of its lower edge."]}}